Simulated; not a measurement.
{"formula": "FrLaZnSe3", "space_group": "Cmcm", "property": "Bader charges", "method": {"name": "r²SCAN+rVV10, with Bader's analysis of the density", "program": "our DFT code", "known_error": "In our tests on over 100 crystals, our DFT code's and VASP's mean charges of an element differed by 0.01 e in the median, and by about 0.3 e at most, in perchlorates, where our DFT code's match a calculation with all the electrons."}, "notes": ["A Bader charge is not an oxidation state: in a salt it's usually smaller, and in an alloy it also counts how the atoms share the space.", "Our own script averages the atoms' charges, and gives any maximum of the density on a bond between two like atoms of a non-metal or metalloid to those atoms.", "The values leave out spin–orbit coupling.", "The remaining notes are on the crystal's structure and ground state.", "Nearly all the compounds of Fr from which the hull is built are copies of like elements' compounds, so a missing competing phase is likelier than usual.", "The gap in r²SCAN+rVV10 is typically 20 to 30% too narrow, by our tests.", "With spin–orbit coupling a gap in r²SCAN+rVV10 is usually too narrow, so it needn't be nearer the real one than the gap without."], "values": {"mean_charges_e": {"Fr": 0.82, "La": 1.85, "Zn": 0.72, "Se": -1.13}, "mean_basin_volumes_Å3": {"Fr": 43.3, "La": 21.6, "Zn": 15.1, "Se": 39.1}}, "structure": {"cell": {"a": 4.314, "b": 16.018, "c": 11.452}, "sites": [["Fr", "4c", 0, 0.2609, 0.25], ["La", "4a", 0, 0, 0], ["Zn", "4c", 0, 0.5413, 0.25], ["Se", "4c", 0, 0.9485, 0.25], ["Se", "8f", 0, 0.3796, 0.5688]], "relaxed_in": "r²SCAN+rVV10", "starting_structure": "a guess, made by putting other elements into another crystal's structure, with its cell estimated from like compounds, by learned potentials and a fit to DFT's volumes"}, "ground_state": {"method": "r²SCAN+rVV10", "program": "our DFT code", "energy_above_hull_meV_per_atom": 0, "magnetic_order": "none"}, "run_times": {"this_property": ["Our DFT code, r²SCAN+rVV10 single point with Bader charges (12 atoms, 120 k-points): 70 s on 4 vCPUs (Intel Xeon)."]}}